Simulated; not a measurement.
{"material": "F-43m InP(110) on I-42d CuAlSe₂(101)", "family": "junctions of semiconductors and insulators", "design": {"substrate": "CuAlSe2", "film": "InP", "fit": 1}, "method": "One abrupt interface between two stoichiometric slabs in vacuum, at 0 K, with the film strained to the substrate. Indices are on the axes of each space group's standard setting. Each crystal was relaxed beforehand in r²SCAN+rVV10 in VASP. The learned potential PET-MAD ranked its faces and endings, and with D3 chose the arrangement, and but for magnetic metals and some other magnets set the film's thinning and inner displacements and each slab's far face, which DFT holds as they are. r²SCAN+rVV10 in our DFT code (PAW, 480 eV, dipole correction) relaxed up to 6 Å on each side of the interface, and the same atoms of each slab alone, for up to three pairs of endings. The values are those of the pair with the highest work of separation less the cost of its two cuts, which is the potential's less what the bare slabs gain in DFT. Band edges are those of the unstrained bulk crystals in HSE06, plus any spin–orbit shift from r²SCAN in VASP, lined up by the atoms' potentials in each slab's middle, and followed to the interface along any field there.", "check_against_measurements": {"summary": "The valence offsets were compared with published measurements on 103 pairs, whatever face was measured, and the conduction offsets on 40, many of them derived from measured gaps. They were 0.91 and 0.93 eV off (root mean square). Half of the valence offsets were within 0.38 eV, but 19 missed by over 1 eV, and the worst by 3.9 eV. Sorted afterwards, those with a face that is said to be made neutral by a partly filled plane, or with a warning of a field, did no better than predicting no change, and those with a gap of over 6 eV were about 1.2 eV off. The work and the dipole are unchecked. About a fifth of the library was added after this comparison: most of its magnets, ordered alloys and semimetals, every crystal of over 24 atoms, and those with Pr, Nd or a noble gas.", "properties": {"valence offset": {"bar": "missed, with a mean error in a change of 0.92 eV, against a bar of 0.35 and 1.76 for predicting no change", "least_change_taken_as_resolved": "0.95 eV"}, "conduction offset": {"bar": "missed, with a mean error in a change of 0.70 eV, against a bar of 0.35 and 1.42 for predicting no change", "least_change_taken_as_resolved": "0.95 eV"}}}, "known_limit": "Our DFT code often warns that a k-mesh, which is shifted off Γ, lacks the crystal's symmetry. For 107 bulk crystals with that warning, the HSE06 gaps were within 0.1 eV of VASP's. Its effect on the slabs is untested.", "warnings": ["Nothing tests how far the two crystals would react in time, or whether this interface could be grown. Other faces, endings or oxygen contents can give very different values."], "substrate": {"formula": "CuAlSe2", "space_group": "I-42d", "lattice_lengths_A": [5.575, 5.575, 11.013], "face": "(101)", "cells_in_the_ending": 1, "outer_planes_before_relaxing": "Cu, Se at 0.6 Å, Cu at 1.2 Å, Se at 1.9 Å", "on_the_relaxed_bare_face": "each element's outermost atom lies at a depth of 0.0 Å for Se, 0.7 Å for Cu and 2.1 Å for Al", "hse06_gap_eV": 2.31, "r2scan_rvv10_gap_without_spin_orbit_coupling_eV": 1.52, "spin_orbit_coupling_included": true, "bare_ionisation_energy_eV": 5.85, "bare_electron_affinity_eV": 3.54}, "film": {"formula": "InP", "space_group": "F-43m", "lattice_lengths_A": [5.886, 5.886, 5.886], "face": "(110)", "cells_in_the_ending": 1, "outer_planes_before_relaxing": "InP, InP at 2.1 Å", "on_the_relaxed_bare_face": "each element's outermost atom lies at a depth of 0.0 Å for P and 0.7 Å for In", "note": "The lattice lengths are the unstrained crystal's, and the bare levels the strained film's.", "hse06_gap_eV": 1.38, "r2scan_rvv10_gap_without_spin_orbit_coupling_eV": 1.06, "spin_orbit_coupling_included": true, "bare_ionisation_energy_eV": 5.7, "bare_electron_affinity_eV": 4.32}, "fit": "4 cells of InP(110) on 3 of CuAlSe₂(101), with [1-11] along [1-3-1], in 103.2 Å² and 208 atoms; the film is strained by +4.9% and +0.5% in the plane and −2.1% along its normal", "values": {"valence_offset_eV": 0.04, "conduction_offset_eV": -0.88, "work_of_separation_J_per_m2": 0.87, "shortest_distance_across_A": 2.17, "interface_dipole_eV": -0.11, "alignment": "between types I and II, as the two valence edges are nearly level"}, "standard_errors": {"work_of_separation_J_per_m2": 0.01, "valence_offset_eV": 0.09, "conduction_offset_eV": 0.09, "interface_dipole_eV": 0.2, "shortest_distance_across_A": 0.09}, "definitions": {"valence_offset_eV": "The film's valence edge less the substrate's.", "conduction_offset_eV": "The film's conduction edge less the substrate's.", "work_of_separation_J_per_m2": "The energy to part the interface into two relaxed slabs, with the film still strained.", "shortest_distance_across_A": "The shortest distance between an atom of the substrate and one of the film.", "interface_dipole_eV": "How far joining raises the film's levels against the substrate's, from where a common vacuum level puts them.", "standard_errors": "Rough allowances for tied endings, a field in a slab, charge in r²SCAN's bands or a semimetal's gap on the k-mesh. They aren't statistical, and leave out the method's own error."}, "search": ["the learned potential PET-MAD, with D3's dispersion, relaxed 32 placings of 2 pairs of endings, and has a work of separation of 0.86 J/m² for this one", "CuAlSe₂ ends, before relaxing and in one cell of its face, in Cu, Se at 0.6 Å, Cu at 1.2 Å, Se at 1.9 Å", "InP ends, before relaxing and in one cell of its face, in InP, InP at 2.1 Å"], "other_endings": ["in the same DFT with CuAlSe₂ ending in Se, Al at 0.6 Å, Se at 1.2 Å, Al at 1.9 Å, which ranks 0.02 J/m² behind: valence offset −0.14 eV, conduction offset −1.07 eV, dipole −0.51 eV and work of separation 0.84 J/m², with a bare ionisation energy of 6.06 eV for CuAlSe₂ and P–Al nearest across (its joined cell's furthest atom, of In, moved 0.50 Å)", "another pair of endings ties with the first, in this ranking or in the potential's alone, so its values could have come first"], "bonding": "shortest distance across 2.17 Å (P–Cu, the film's atom first); contacts within 1.17 times their covalent radii and 0.7 Å of both atoms' shortest: P–Cu 4.8 per nm² at 2.17–2.35 Å, In–Se 1.9 per nm² at 2.65–2.69 Å, In–Cu 1.0 per nm² at 3.12 Å", "structure": {"cell_A": [[8.363, 6.172, 0.0], [-8.363, 6.172, 0.0], [0.0, 0.0, 60.48]], "symbols": "Se Al Se Al Se Cu Se Cu Se Al Se Al Se Cu Se Cu Se Al Se Al Se Cu Se Cu Se Al Se Al Se Cu Se Cu Se Al Se Al Se Cu Se Cu Se Al Se Al Se Cu Se Cu Se Al Se Al Se Cu Se Cu Se Al Se Al Se Cu Se Cu Se Al Se Al Se Cu Se Cu Se Al Se Al Se Cu Se Cu Se Al Se Al Se Cu Se Cu Se Al Se Al Se Cu Se Cu Se Al Se Al Se Cu Se Cu Se Al Se Al Se Cu Se Cu Se Al Se Al Se Cu Se Cu In P In P In P In P In P In P In P In P In P In P In P In P In P In P In P In P In P In P In P In P In P In P In P In P In P In P In P In P In P In P In P In P In P In P In P In P In P In P In P In P In P In P In P In P", "substrate_atoms": 120, "positions_from_the_learned_potential_A": [[-6.95, 5.33, 7.24], [-0.45, 7.01, 8.49], [-1.44, 9.1, 8.2], [0.01, 10.82, 8.99], [1.49, 6.59, 9.74], [2.96, 8.47, 10.18], [1.38, 10.24, 10.9], [-5.62, 5.96, 11.47], [-1.38, 7.85, 12.17], [-0.0, 9.7, 12.77], [-4.17, 5.39, 13.39], [2.79, 7.25, 14.01], [1.39, 9.1, 14.62], [-5.58, 4.79, 15.25], [-1.41, 6.65, 15.87], [-0.0, 8.5, 16.5], [-4.18, 4.2, 17.13], [-0.0, 12.22, 17.74], [1.41, 7.91, 18.36], [2.79, 9.76, 18.98], [-6.97, 5.44, 19.6], [-0.0, 7.31, 20.23], [-1.41, 9.16, 20.85], [-0.0, 11.02, 21.47], [1.39, 6.71, 22.1], [2.79, 8.57, 22.71], [1.41, 10.42, 23.34], [-5.58, 6.11, 23.96], [-1.39, 7.96, 24.57], [-0.0, 9.83, 25.2], [-4.19, 5.51, 25.82], [2.89, 7.29, 26.51], [1.48, 9.2, 27.0], [-5.53, 4.88, 27.69], [-1.37, 6.74, 28.3], [0.06, 8.6, 28.82], [-4.08, 4.33, 29.5], [-2.47, 6.05, 30.37], [1.39, 8.07, 30.68], [2.53, 10.05, 31.06], [4.2, 5.33, 7.24], [-6.02, 7.01, 8.49], [1.35, 2.93, 8.2], [2.8, 4.65, 8.99], [-4.08, 6.59, 9.74], [-2.61, 8.47, 10.18], [4.17, 4.07, 10.9], [5.53, 5.96, 11.47], [1.4, 1.68, 12.17], [2.79, 3.53, 12.77], [6.98, 5.39, 13.39], [-2.79, 7.25, 14.01], [-4.18, 9.1, 14.62], [5.58, 4.79, 15.25], [-6.98, 6.65, 15.87], [2.79, 2.33, 16.5], [-1.39, 10.37, 17.13], [2.79, 6.05, 17.74], [-4.17, 7.91, 18.36], [-2.79, 9.76, 18.98], [4.18, 5.44, 19.6], [-5.58, 7.31, 20.23], [1.38, 2.99, 20.85], [2.79, 4.85, 21.47], [-4.18, 6.71, 22.1], [-2.79, 8.57, 22.71], [4.19, 4.25, 23.34], [5.58, 6.11, 23.96], [1.39, 1.79, 24.57], [2.79, 3.65, 25.2], [6.96, 5.51, 25.82], [-2.79, 7.37, 26.46], [-4.22, 9.23, 27.08], [5.55, 4.89, 27.65], [-6.85, 6.78, 28.37], [2.83, 2.5, 29.01], [-1.23, 10.55, 29.33], [-0.34, 0.39, 29.8], [-3.89, 8.2, 30.67], [-2.57, 10.03, 31.23], [-1.38, 5.33, 7.24], [5.13, 7.01, 8.49], [4.14, 9.1, 8.2], [-2.78, 4.65, 8.99], [7.07, 6.59, 9.74], [0.18, 2.3, 10.18], [-1.41, 4.07, 10.9], [-0.04, 5.96, 11.47], [4.19, 7.85, 12.17], [-2.79, 3.53, 12.77], [1.41, 5.39, 13.39], [-0.0, 1.07, 14.01], [-1.39, 2.93, 14.62], [-0.0, 4.79, 15.25], [4.17, 6.65, 15.87], [-2.79, 2.33, 16.5], [1.39, 4.2, 17.13], [-2.79, 6.05, 17.74], [-1.38, 1.73, 18.36], [-0.0, 3.59, 18.98], [-1.39, 5.44, 19.6], [5.58, 7.31, 20.23], [4.17, 9.16, 20.85], [-2.79, 4.85, 21.47], [6.97, 6.71, 22.1], [-0.0, 2.39, 22.71], [-1.38, 4.25, 23.34], [-0.0, 6.11, 23.96], [4.18, 7.96, 24.57], [-2.79, 3.65, 25.2], [1.38, 5.51, 25.82], [0.06, 1.15, 26.5], [-1.41, 2.99, 27.05], [-0.02, 4.86, 27.65], [4.15, 6.67, 28.48], [-2.77, 2.39, 28.94], [1.25, 4.24, 29.57], [2.78, 5.99, 30.43], [-1.63, 1.94, 30.97], [-0.81, 4.19, 30.96], [0.35, 6.5, 52.58], [6.62, 5.26, 53.24], [-1.73, 9.99, 51.1], [0.36, 8.48, 51.02], [0.36, 6.9, 48.96], [6.63, 5.37, 49.01], [-1.74, 10.0, 46.96], [0.35, 8.49, 46.96], [0.35, 6.92, 44.92], [6.63, 5.4, 44.92], [-1.74, 10.0, 42.88], [0.35, 8.49, 42.88], [0.35, 6.92, 40.85], [6.63, 5.4, 40.85], [-1.74, 10.0, 38.81], [0.35, 8.49, 38.81], [0.38, 6.88, 36.82], [6.62, 5.43, 36.82], [-1.76, 9.9, 34.91], [0.37, 8.5, 34.85], [0.43, 6.9, 32.91], [6.49, 5.14, 32.86], [4.53, 6.5, 52.58], [-5.92, 5.26, 53.24], [2.45, 9.99, 51.1], [4.54, 8.48, 51.02], [4.54, 6.9, 48.96], [-5.92, 5.37, 49.01], [2.44, 10.0, 46.96], [4.54, 8.49, 46.96], [4.54, 6.92, 44.92], [-5.92, 5.4, 44.92], [2.44, 10.0, 42.88], [4.54, 8.49, 42.88], [4.54, 6.92, 40.85], [-5.92, 5.4, 40.85], [2.44, 10.0, 38.81], [4.54, 8.49, 38.81], [4.53, 6.94, 36.78], [-5.94, 5.41, 36.8], [2.41, 10.04, 34.76], [4.56, 8.6, 34.75], [4.58, 6.73, 33.07], [-6.0, 5.33, 32.68], [-3.83, 6.5, 52.58], [2.44, 5.26, 53.24], [2.45, 3.82, 51.1], [-3.82, 8.48, 51.02], [-3.82, 6.9, 48.96], [2.45, 5.37, 49.01], [2.44, 3.83, 46.96], [-3.83, 8.49, 46.96], [-3.83, 6.92, 44.92], [2.44, 5.4, 44.92], [2.44, 3.83, 42.88], [-3.83, 8.49, 42.88], [-3.83, 6.92, 40.85], [2.44, 5.4, 40.85], [2.44, 3.83, 38.81], [-3.83, 8.49, 38.81], [-3.83, 6.86, 36.84], [2.46, 5.36, 36.72], [2.48, 3.8, 34.63], [-3.85, 8.43, 34.83], [-3.97, 6.79, 32.92], [2.5, 5.42, 32.64], [0.35, 0.33, 52.58], [-1.74, 5.26, 53.24], [-1.73, 3.82, 51.1], [0.36, 2.31, 51.02], [0.36, 0.73, 48.96], [-1.74, 5.37, 49.01], [-1.74, 3.83, 46.96], [0.35, 2.31, 46.96], [0.35, 0.75, 44.92], [-1.74, 5.4, 44.92], [-1.74, 3.83, 42.88], [0.35, 2.31, 42.88], [0.35, 0.75, 40.85], [-1.74, 5.4, 40.85], [-1.74, 3.83, 38.81], [0.35, 2.31, 38.81], [0.35, 0.79, 36.75], [-1.72, 5.37, 36.73], [-1.71, 3.9, 34.59], [0.34, 2.32, 34.62], [0.19, 0.41, 32.91], [-1.68, 5.54, 32.53]], "relaxed_positions_A": [[-6.95, 5.33, 7.24], [-0.45, 7.01, 8.49], [-1.44, 9.1, 8.2], [0.01, 10.82, 8.99], [1.49, 6.59, 9.74], [2.96, 8.47, 10.18], [1.38, 10.24, 10.9], [-5.62, 5.96, 11.47], [-1.38, 7.85, 12.17], [0.0, 9.7, 12.77], [-4.17, 5.39, 13.39], [2.79, 7.25, 14.01], [1.39, 9.1, 14.62], [-5.58, 4.79, 15.25], [-1.41, 6.65, 15.87], [0.0, 8.5, 16.5], [-4.18, 4.2, 17.13], [0.0, 12.22, 17.74], [1.41, 7.91, 18.36], [2.79, 9.76, 18.98], [-6.97, 5.44, 19.6], [0.0, 7.31, 20.23], [-1.41, 9.16, 20.85], [0.0, 11.02, 21.47], [1.39, 6.71, 22.1], [2.79, 8.57, 22.71], [1.41, 10.42, 23.34], [-5.58, 6.11, 23.96], [-1.39, 7.96, 24.57], [0.0, 9.83, 25.2], [-4.19, 5.51, 25.82], [2.88, 7.3, 26.51], [1.47, 9.2, 26.99], [-5.54, 4.88, 27.69], [-1.37, 6.73, 28.31], [0.06, 8.59, 28.82], [-4.09, 4.33, 29.5], [-2.48, 6.04, 30.37], [1.4, 8.06, 30.69], [2.52, 10.07, 31.06], [4.2, 5.33, 7.24], [-6.02, 7.01, 8.49], [1.35, 2.93, 8.2], [2.8, 4.65, 8.99], [-4.08, 6.59, 9.74], [-2.61, 8.47, 10.18], [4.17, 4.07, 10.9], [5.53, 5.96, 11.47], [1.4, 1.68, 12.17], [2.79, 3.53, 12.77], [6.98, 5.39, 13.39], [-2.79, 7.25, 14.01], [-4.18, 9.1, 14.62], [5.58, 4.79, 15.25], [-6.98, 6.65, 15.87], [2.79, 2.33, 16.5], [-1.39, 10.37, 17.13], [2.79, 6.05, 17.74], [-4.17, 7.91, 18.36], [-2.79, 9.76, 18.98], [4.18, 5.44, 19.6], [-5.58, 7.31, 20.23], [1.38, 2.99, 20.85], [2.79, 4.85, 21.47], [-4.18, 6.71, 22.1], [-2.79, 8.57, 22.71], [4.19, 4.25, 23.34], [5.58, 6.11, 23.96], [1.39, 1.79, 24.57], [2.79, 3.65, 25.2], [6.96, 5.51, 25.82], [-2.79, 7.37, 26.46], [-4.22, 9.22, 27.08], [5.55, 4.9, 27.65], [-6.86, 6.78, 28.37], [2.83, 2.5, 29.02], [-1.23, 10.55, 29.33], [-0.31, 0.36, 29.85], [-3.9, 8.2, 30.69], [-2.58, 10.05, 31.23], [-1.38, 5.33, 7.24], [5.13, 7.01, 8.49], [4.14, 9.1, 8.2], [-2.78, 4.65, 8.99], [7.07, 6.59, 9.74], [0.18, 2.3, 10.18], [-1.41, 4.07, 10.9], [-0.04, 5.96, 11.47], [4.19, 7.85, 12.17], [-2.79, 3.53, 12.77], [1.41, 5.39, 13.39], [0.0, 1.07, 14.01], [-1.39, 2.93, 14.62], [0.0, 4.79, 15.25], [4.17, 6.65, 15.87], [-2.79, 2.33, 16.5], [1.39, 4.2, 17.13], [-2.79, 6.05, 17.74], [-1.38, 1.73, 18.36], [0.0, 3.59, 18.98], [-1.39, 5.44, 19.6], [5.58, 7.31, 20.23], [4.17, 9.16, 20.85], [-2.79, 4.85, 21.47], [6.97, 6.71, 22.1], [0.0, 2.39, 22.71], [-1.38, 4.25, 23.34], [0.0, 6.11, 23.96], [4.18, 7.96, 24.57], [-2.79, 3.65, 25.2], [1.38, 5.51, 25.82], [0.06, 1.16, 26.5], [-1.42, 2.99, 27.05], [-0.02, 4.85, 27.65], [4.14, 6.67, 28.47], [-2.78, 2.39, 28.94], [1.24, 4.24, 29.58], [2.79, 5.98, 30.42], [-1.64, 1.91, 30.98], [-0.83, 4.17, 30.98], [0.36, 6.51, 52.61], [6.63, 5.27, 53.27], [-1.73, 10.0, 51.13], [0.36, 8.5, 51.05], [0.36, 6.91, 48.99], [6.63, 5.38, 49.04], [-1.73, 10.02, 46.99], [0.36, 8.5, 46.99], [0.36, 6.93, 44.95], [6.63, 5.41, 44.95], [-1.73, 10.02, 42.91], [0.36, 8.5, 42.91], [0.36, 6.93, 40.88], [6.63, 5.41, 40.88], [-1.73, 10.02, 38.84], [0.36, 8.5, 38.84], [0.38, 6.88, 36.84], [6.63, 5.45, 36.85], [-1.76, 9.91, 34.94], [0.37, 8.51, 34.88], [0.44, 6.91, 32.92], [6.5, 5.12, 32.88], [4.54, 6.51, 52.61], [-5.91, 5.27, 53.27], [2.46, 10.0, 51.13], [4.54, 8.5, 51.05], [4.54, 6.91, 48.99], [-5.91, 5.38, 49.04], [2.45, 10.02, 46.99], [4.54, 8.5, 46.99], [4.54, 6.93, 44.95], [-5.91, 5.41, 44.95], [2.45, 10.02, 42.91], [4.54, 8.5, 42.91], [4.54, 6.93, 40.88], [-5.91, 5.41, 40.88], [2.45, 10.02, 38.84], [4.54, 8.5, 38.84], [4.53, 6.95, 36.79], [-5.94, 5.42, 36.82], [2.41, 10.04, 34.78], [4.56, 8.6, 34.76], [4.6, 6.73, 33.08], [-5.99, 5.32, 32.69], [-3.82, 6.51, 52.61], [2.45, 5.27, 53.27], [2.46, 3.83, 51.13], [-3.82, 8.5, 51.05], [-3.82, 6.91, 48.99], [2.45, 5.38, 49.04], [2.45, 3.84, 46.99], [-3.82, 8.5, 46.99], [-3.82, 6.93, 44.95], [2.45, 5.41, 44.95], [2.45, 3.84, 42.91], [-3.82, 8.5, 42.91], [-3.82, 6.93, 40.88], [2.45, 5.41, 40.88], [2.45, 3.84, 38.84], [-3.82, 8.5, 38.84], [-3.82, 6.87, 36.86], [2.46, 5.36, 36.74], [2.49, 3.82, 34.63], [-3.84, 8.43, 34.85], [-3.96, 6.79, 32.94], [2.51, 5.43, 32.64], [0.36, 0.34, 52.61], [-1.73, 5.27, 53.27], [-1.73, 3.83, 51.13], [0.36, 2.32, 51.05], [0.36, 0.74, 48.99], [-1.73, 5.38, 49.04], [-1.73, 3.84, 46.99], [0.36, 2.32, 46.99], [0.36, 0.76, 44.95], [-1.73, 5.41, 44.95], [-1.73, 3.84, 42.91], [0.36, 2.32, 42.91], [0.36, 0.76, 40.88], [-1.73, 5.41, 40.88], [-1.73, 3.84, 38.84], [0.36, 2.32, 38.84], [0.35, 0.8, 36.77], [-1.72, 5.37, 36.75], [-1.7, 3.91, 34.59], [0.34, 2.32, 34.64], [0.19, 0.41, 32.92], [-1.68, 5.56, 32.53]], "largest_force_eV_per_A": 0.025}, "run_times": ["structure search with the learned potential PET-MAD and D3 (208 atoms): 414 s on 16 vCPUs (AMD EPYC).", "r²SCAN+rVV10 potentials and edges of a bulk crystal in our DFT code, 2 runs (2 to 8 atoms): 7 to 13 s each on 16 vCPUs (AMD EPYC, Intel Xeon).", "HSE06 band edges of a bulk crystal in our DFT code, 2 runs (2 to 8 atoms): 10 to 19 s each on 16 vCPUs (AMD EPYC, Intel Xeon).", "r²SCAN+rVV10 relaxation of a slab in our DFT code, 5 runs (88 to 208 atoms): 62 to 758 s each on 16 vCPUs (AMD EPYC, Intel Xeon).", "r²SCAN+rVV10 single point of a slab in our DFT code, 5 runs (88 to 208 atoms): 38 to 292 s each on 16 vCPUs (AMD EPYC, Intel Xeon)."]}